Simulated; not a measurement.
{"property": "how strain changes a point defect's energies", "host": "monoclinic HfO2", "formula": "HfO2", "defect": "Lu on a site of Hf paired with W on a site of Hf", "symbol": "Lu_Hf–W_Hf", "method": "Plane-wave PAW DFT, in a supercell of 144 sites with one k-point away from Γ, Gaussian smearing of 0.01 eV and no symmetry, at 0 K and without vibrations, dispersion or spin–orbit coupling. Each charge starts from its own lowest site, structure and spin, which a search of many sites, rebonded shapes and random moves had found in r²SCAN and HSE06, without strain and with an older build. HSE06 relaxed the atoms to 0.005 eV/Å without strain, and to 0.01 at each strain of the series. DD-r²SCAN and r²SCAN each moved the atoms again, without strain. Each method has its own lattice and elastic constants, and its cutoff's middle is 510 eV in HSE06, 570 eV in DD-r²SCAN and 570 eV in r²SCAN. DD-r²SCAN is a dielectric-dependent global hybrid on r²SCAN, whose 22.0% of exact exchange is the inverse of r²SCAN's optical permittivity. Each relaxed cell was searched for lower electronic states, with an open shell's net spin held. A strained one starts from the unstrained structure and magnetic order, so another form may come lower under strain. Dipoles come from the stress less the perfect supercell's, averaged over the defect's own symmetry. Charged formation energies have Kumagai and Oba's correction, with r²SCAN's static permittivity and its slope in the strain. Their dipoles take the band edge's own slope, in place of the program's estimated offset.", "known_error": "Against measurements, and as a share of their mean size, HSE06 missed the volumes of 12 dopants in Si, Ge, GaAs and diamond by 20% on average, the pressure shifts of 16 levels in Si, Ge, GaAs and InP by 19%, and the traceless dipoles of 6 defects in Si and diamond by 26%, with every clear sign right. Most of those levels' shifts are largely the band's own. No other host was checked, and so no oxide or nitride.", "definitions": "Strain and stress are positive in tension. The conventional cell's a lies along x and its b in the plane of x and y, and tensors are listed as xx, yy, zz, yz, xz and xy. The elastic dipole is minus the formation energy's slope in the strain, with the atoms' chemical potentials fixed. The relaxation volume is that energy's slope in the pressure, where 1 Å³ is 6.24 meV/GPa. It's the crystal's change of volume at a fixed number of sites. An atom's listed neighbours are only its nearest, and may leave out bonds that are over about a tenth longer. A charged defect's values depend on where its electrons go, and have the Fermi level tied to the valence band's top unless they name the conduction band. Where a strain splits either edge, dipoles and slopes take its mean, while the series takes the highest valence state and the lowest conduction one. Under biaxial strain the crystal is a film on the named plane with a free face, and under uniaxial stress a bar along the named direction with free sides, both by linear elasticity. The values hold only for the printed form and its copies under the host's symmetry. Any form on an unlike site or along an unlike bond wasn't strained, though it can lie close in energy and have slopes of the other sign.", "notes": ["By the search it can also take the charge -2, at which it wasn't strained.", "All the methods share a supercell and k-point that needn't have the host's symmetry. Where an unpaired electron has nearly equal orbitals to choose from, that can pick one or turn the dipole."], "host_crystal": {"space_group": "P2_1/c", "a_b_c_Å": {"HSE06": [5.127, 5.174, 5.302], "DD-r²SCAN": [5.102, 5.164, 5.274], "r²SCAN": [5.113, 5.182, 5.295]}, "β_in_HSE06_degrees": 99.6, "volume_per_atom_Å3": {"HSE06": 11.56, "DD-r²SCAN": 11.42, "r²SCAN": 11.53}, "bulk_modulus_GPa": {"HSE06": 209, "DD-r²SCAN": 202, "r²SCAN": 195}, "elastic_constants_in_HSE06_GPa": {"C11": 358, "C12": 180, "C13": 107, "C15": 45, "C22": 421, "C23": 174, "C25": -9, "C33": 305, "C35": 2, "C44": 97, "C46": -11, "C55": 101, "C66": 141}, "band_gap_eV": {"HSE06": 5.72, "DD-r²SCAN": 6.59, "r²SCAN": 4.59}, "gap_under_pressure_meV_per_GPa": {"HSE06": 0.4, "DD-r²SCAN": 7.8, "r²SCAN": 5.4}, "dipole_to_add_per_unit_charge_for_the_conduction_band_in_HSE06_eV": [0.9, 1.7, -2.1, 0.0, -2.7, 0.0]}, "states": [{"charge": 1, "net_spin_μB": 0, "structure_in_HSE06": {"point_group_within_0.1_Å": "1", "in_words": "One Lu has 7 O at 2.13 to 2.35 Å, and lies on a site of Hf, which in the perfect crystal has 7 neighbours at a mean 2.15 Å. One W has 7 O at 1.84 to 2.23 Å, and lies on a site of Hf, which in the perfect crystal has 7 neighbours at a mean 2.15 Å.", "nearest_atoms_Å": ["Lu -1.23 0.22 -1.12", "W 1.22 -0.22 1.11", "O -0.27 0.86 0.93", "O 0.12 -1.57 1.75", "O 0.65 -0.80 -0.66", "O 1.87 1.17 2.39", "O 2.78 -1.21 0.25", "O -0.03 1.83 -1.83", "O 2.30 -1.18 2.69", "O -1.92 -1.27 -2.56", "O 2.29 1.32 -0.09", "O -2.75 1.41 -0.02", "O -2.35 -1.34 0.14", "O -2.40 1.34 -2.77"]}, "Bader_charges_and_volumes_in_HSE06": "Lu +2.25 e and 11.2 Å³; W +3.22 e and 8.7 Å³; the perfect host's Hf +2.77 e and 9.8 Å³; the perfect host's O -1.39 e and 12.5 Å³", "elastic_dipole_eV": {"HSE06": [-2.5, 0.3, 1.0, -1.3, 1.0, -0.2], "DD-r²SCAN": [-3.5, 0.0, -0.7, -1.3, 1.3, -0.3], "r²SCAN": [-2.9, 0.3, -0.3, -1.3, 1.1, -0.3]}, "relaxation_volume_Å3": {"HSE06": -0.5, "DD-r²SCAN": -1.7, "r²SCAN": -1.3}, "relaxation_volume_with_the_Fermi_level_at_the_conduction_band_Å3": {"HSE06": -0.4, "DD-r²SCAN": -0.4, "r²SCAN": -0.4}, "slopes_of_the_formation_energy": {"meV_per_%_of_biaxial_strain": {"(0 0 1)": {"HSE06": 35, "DD-r²SCAN": 32, "r²SCAN": 26}}, "meV_per_%_of_strain_under_uniaxial_stress": {"[1 0 0]": {"HSE06": 33, "DD-r²SCAN": 41, "r²SCAN": 36}}}}, {"charge": 0, "net_spin_μB": 1, "structure_in_HSE06": {"point_group_within_0.04_Å": "1", "in_words": "One Lu has 7 O at 2.13 to 2.33 Å, and lies on a site of Hf, which in the perfect crystal has 7 neighbours at a mean 2.15 Å. One W has 7 O at 1.92 to 2.22 Å, and lies on a site of Hf, which in the perfect crystal has 7 neighbours at a mean 2.15 Å. The largest moments, in μB, are 0.76 on W.", "nearest_atoms_Å": ["Lu -1.23 0.22 -1.09", "W 1.22 -0.22 1.09", "O -0.31 0.93 0.91", "O 0.11 -1.62 1.79", "O 0.61 -0.85 -0.67", "O 2.80 -1.25 0.19", "O 1.84 1.26 2.47", "O -0.02 1.81 -1.84", "O 2.32 -1.18 2.69", "O -1.93 -1.28 -2.55", "O 2.30 1.32 -0.09", "O -2.79 1.40 -0.03", "O -2.37 -1.34 0.15", "O -2.40 1.33 -2.77"]}, "Bader_charges_and_volumes_in_HSE06": "Lu +2.24 e and 11.2 Å³; W +2.87 e and 9.8 Å³", "elastic_dipole_eV": {"HSE06": [0.3, 0.0, 0.5, -0.4, -0.1, -0.1], "DD-r²SCAN": [0.3, 0.0, 0.7, -0.4, -0.2, -0.2], "r²SCAN": [0.3, 0.1, 0.6, -0.4, -0.2, -0.3]}, "relaxation_volume_Å3": {"HSE06": 0.3, "DD-r²SCAN": 0.4, "r²SCAN": 0.4}, "slopes_of_the_formation_energy": {"meV_per_%_of_biaxial_strain": {"(0 0 1)": {"HSE06": 2, "DD-r²SCAN": 3, "r²SCAN": 0}}, "meV_per_%_of_strain_under_uniaxial_stress": {"[1 0 0]": {"HSE06": -3, "DD-r²SCAN": -3, "r²SCAN": -3}}}}, {"charge": -1, "net_spin_μB": 2, "structure_in_HSE06": {"point_group_within_0.04_Å": "1", "in_words": "One Lu has 7 O at 2.14 to 2.35 Å, and lies on a site of Hf, which in the perfect crystal has 7 neighbours at a mean 2.15 Å. One W has 7 O at 1.99 to 2.19 Å, and lies on a site of Hf, which in the perfect crystal has 7 neighbours at a mean 2.15 Å. The largest moments, in μB, are 1.52 on W.", "nearest_atoms_Å": ["Lu -1.25 0.20 -1.07", "W 1.24 -0.20 1.07", "O -0.42 0.90 0.91", "O 0.56 -0.91 -0.68", "O 0.02 -1.68 1.83", "O -0.04 1.80 -1.84", "O 1.85 1.28 2.52", "O 2.85 -1.30 0.12", "O 2.29 1.34 -0.09", "O 2.33 -1.20 2.68", "O -1.96 -1.30 -2.56", "O -2.86 1.39 -0.05", "O -2.41 -1.37 0.14", "O -2.43 1.31 -2.77"]}, "Bader_charges_and_volumes_in_HSE06": "Lu +2.24 e and 11.2 Å³; W +2.49 e and 11.2 Å³", "elastic_dipole_eV": {"HSE06": [6.4, 2.1, 0.8, 0.7, -1.0, 1.3], "DD-r²SCAN": [7.3, 2.3, 2.2, 0.6, -1.2, 1.4], "r²SCAN": [6.6, 2.0, 1.6, 0.6, -1.2, 1.3]}, "relaxation_volume_Å3": {"HSE06": 2.6, "DD-r²SCAN": 3.7, "r²SCAN": 3.3}, "relaxation_volume_with_the_Fermi_level_at_the_conduction_band_Å3": {"HSE06": 2.5, "DD-r²SCAN": 2.5, "r²SCAN": 2.4}, "slopes_of_the_formation_energy": {"meV_per_%_of_biaxial_strain": {"(0 0 1)": {"HSE06": -81, "DD-r²SCAN": -78, "r²SCAN": -74}}, "meV_per_%_of_strain_under_uniaxial_stress": {"[1 0 0]": {"HSE06": -60, "DD-r²SCAN": -68, "r²SCAN": -63}}}}], "levels": [{"transition": "(+1/0)", "above_the_valence_band_eV": {"HSE06": 3.04, "DD-r²SCAN": 3.39, "r²SCAN": 2.45}, "growth_of_its_distance_from_the_valence_band_meV_per_GPa": {"HSE06": 5, "DD-r²SCAN": 13, "r²SCAN": 11}, "growth_of_its_distance_from_the_conduction_band_meV_per_GPa": {"HSE06": -5, "DD-r²SCAN": -5, "r²SCAN": -6}}, {"transition": "(0/-1)", "above_the_valence_band_eV": {"HSE06": 3.71, "DD-r²SCAN": 4.05, "r²SCAN": 3.03}, "growth_of_its_distance_from_the_valence_band_meV_per_GPa": {"HSE06": 14, "DD-r²SCAN": 21, "r²SCAN": 18}, "growth_of_its_distance_from_the_conduction_band_meV_per_GPa": {"HSE06": -14, "DD-r²SCAN": -13, "r²SCAN": -12}}], "agreement_of_the_methods": "Each of the defect's volumes and slopes has 3 methods. Of the 11 that aren't close to zero, they agree on every sign, and their range is a median 19% of the largest size. They agree on the order of the charges' volumes.", "series_in_HSE06": {"hydrostatic_pressure": {"volume_change_%": [-1.5, 0.0, 1.5], "pressure_GPa": [3.05, 0.0, -3.16], "band_gap_eV": [5.732, 5.718, 5.723], "charge_+1": {"change_in_formation_energy_meV": [-24, 0, -6], "the_same_at_the_conduction_band_meV": [-10, 0, -1], "mean_distance_from_Lu_to_its_7_nearest_O_Å": [2.229, 2.241, 2.253], "mean_distance_from_W_to_its_5_nearest_O_Å": [1.94, 1.938, 1.935]}, "charge_0": {"change_in_formation_energy_meV": [6, 0, -5], "mean_distance_from_Lu_to_its_7_nearest_O_Å": [2.229, 2.24, 2.253], "mean_distance_from_W_to_its_5_nearest_O_Å": [2.0, 2.003, 2.006]}, "charge_-1": {"change_in_formation_energy_meV": [61, 0, -42], "mean_distance_from_Lu_to_its_7_nearest_O_Å": [2.229, 2.24, 2.252], "mean_distance_from_W_to_its_7_nearest_O_Å": [2.101, 2.109, 2.118]}, "(+1/0)_above_the_valence_band_eV": [3.072, 3.042, 3.043], "(0/-1)_above_the_valence_band_eV": [3.768, 3.713, 3.677]}, "biaxial_strain_on_(0 0 1)": {"strain_%": [-2.0, -1.0, 0.0, 1.0, 2.0], "stress_GPa": [-8.91, -4.41, 0.0, 4.24, 8.28], "volume_change_per_unit_strain": 1.08, "band_gap_eV": [5.882, 5.782, 5.718, 5.67, 5.63], "rise_of_the_valence_top_beyond_its_mean_slope_meV": [-37, -8, 0, -7, -28], "charge_+1": {"change_in_formation_energy_meV": [-147, -53, 0, 18, 3], "the_same_at_the_conduction_band_meV": [17, 11, 0, -30, -85], "mean_distance_from_Lu_to_its_7_nearest_O_Å": [2.224, 2.232, 2.241, 2.25, 2.26], "mean_distance_from_W_to_its_5_nearest_O_Å": [1.921, 1.93, 1.938, 1.945, 1.95]}, "charge_0": {"change_in_formation_energy_meV": [-24, -7, 0, -2, -12], "mean_distance_from_Lu_to_its_7_nearest_O_Å": [2.224, 2.232, 2.24, 2.249, 2.259], "mean_distance_from_W_to_its_5_nearest_O_Å": [1.984, 1.994, 2.003, 2.011, 2.019]}, "charge_-1": {"change_in_formation_energy_meV": [174, 83, 0, -77, -147], "mean_distance_from_Lu_to_its_7_nearest_O_Å": [2.225, 2.232, 2.24, 2.249, 2.258], "mean_distance_from_W_to_its_7_nearest_O_Å": [2.094, 2.101, 2.109, 2.117, 2.125]}, "(+1/0)_above_the_valence_band_eV": [3.166, 3.089, 3.042, 3.022, 3.027], "(0/-1)_above_the_valence_band_eV": [3.91, 3.803, 3.713, 3.639, 3.578]}, "uniaxial_stress_along_[1 0 0]": {"strain_%": [-1.0, 0.0, 1.0], "stress_GPa": [-2.48, 0.0, 2.59], "volume_change_per_unit_strain": 0.49, "band_gap_eV": [5.737, 5.718, 5.7], "charge_+1": {"change_in_formation_energy_meV": [-35, 0, 29], "the_same_at_the_conduction_band_meV": [-16, 0, 11], "mean_distance_from_Lu_to_its_7_nearest_O_Å": [2.238, 2.241, 2.244], "mean_distance_from_W_to_its_5_nearest_O_Å": [1.937, 1.938, 1.939]}, "charge_0": {"change_in_formation_energy_meV": [2, 0, -3], "mean_distance_from_Lu_to_its_7_nearest_O_Å": [2.238, 2.24, 2.243], "mean_distance_from_W_to_its_5_nearest_O_Å": [2.001, 2.003, 2.005]}, "charge_-1": {"change_in_formation_energy_meV": [60, 0, -59], "mean_distance_from_Lu_to_its_7_nearest_O_Å": [2.237, 2.24, 2.243], "mean_distance_from_W_to_its_7_nearest_O_Å": [2.107, 2.109, 2.111]}, "(+1/0)_above_the_valence_band_eV": [3.08, 3.042, 3.01], "(0/-1)_above_the_valence_band_eV": [3.77, 3.713, 3.657]}}, "run_times": ["HSE06 relaxation and search for lower states of the perfect supercell, in the DFT code (144 atoms): 42 s on one H200.", "HSE06 relaxation and search for lower states, in the DFT code, 3 runs (144 atoms): 39 to 60 s each on one H100.", "HSE06 relaxations and searches for lower states under strain of the perfect supercell, in the DFT code, 2 runs (144 atoms): 76 to 92 s each on one H200.", "HSE06 relaxations and searches for lower states under strain of the perfect supercell, in the DFT code (144 atoms): 138 s on one H100.", "HSE06 relaxations and searches for lower states under strain, in the DFT code, 3 runs (144 atoms): 260 to 373 s each on one H100.", "DD-r²SCAN relaxation and search for lower states of the perfect supercell, in the DFT code (144 atoms): 56 s on one H200.", "DD-r²SCAN relaxation and search for lower states, in the DFT code, 3 runs (144 atoms): 53 to 74 s each on one H100.", "r²SCAN relaxation and search for lower states of the perfect supercell, in the DFT code (144 atoms): 178 s on 16 vCPUs (AMD EPYC).", "r²SCAN relaxation and search for lower states, in the DFT code, 3 runs (144 atoms): 337 to 370 s each on 16 vCPUs (AMD EPYC 9755, Intel Xeon 6975P-C, Intel Xeon Platinum 8488C)."]}